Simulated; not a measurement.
{"material": "P2₁/c La₂Si₂O₇(011) on I-42m Ag₂ZnSnS₄(001)", "family": "junctions of semiconductors and insulators", "design": {"substrate": "Ag2ZnSnS4", "film": "La2Si2O7", "fit": 1}, "method": "One abrupt interface between two stoichiometric slabs in vacuum, at 0 K, with the film strained to the substrate. Indices are on the axes of each space group's standard setting. Each crystal was relaxed beforehand in r²SCAN+rVV10 in VASP. The learned potential PET-MAD ranked its faces and endings, and with D3 chose the arrangement, and but for magnetic metals and some other magnets set the film's thinning and inner displacements and each slab's far face, which DFT holds as they are. r²SCAN+rVV10 in our DFT code (PAW, 480 eV, dipole correction) relaxed up to 6 Å on each side of the interface, and the same atoms of each slab alone, for up to three pairs of endings. The values are those of the pair with the highest work of separation less the cost of its two cuts, which is the potential's less what the bare slabs gain in DFT. Band edges are those of the unstrained bulk crystals in HSE06, plus any spin–orbit shift from r²SCAN in VASP, lined up by the atoms' potentials in each slab's middle, and followed to the interface along any field there.", "check_against_measurements": {"summary": "The valence offsets were compared with published measurements on 103 pairs, whatever face was measured, and the conduction offsets on 40, many of them derived from measured gaps. They were 0.91 and 0.93 eV off (root mean square). Half of the valence offsets were within 0.38 eV, but 19 missed by over 1 eV, and the worst by 3.9 eV. Sorted afterwards, those with a face that is said to be made neutral by a partly filled plane, or with a warning of a field, did no better than predicting no change, and those with a gap of over 6 eV were about 1.2 eV off. The work and the dipole are unchecked. About a fifth of the library was added after this comparison: most of its magnets, ordered alloys and semimetals, every crystal of over 24 atoms, and those with Pr, Nd or a noble gas.", "properties": {"valence offset": {"bar": "missed, with a mean error in a change of 0.92 eV, against a bar of 0.35 and 1.76 for predicting no change", "least_change_taken_as_resolved": "0.95 eV"}, "conduction offset": {"bar": "missed, with a mean error in a change of 0.70 eV, against a bar of 0.35 and 1.42 for predicting no change", "least_change_taken_as_resolved": "0.95 eV"}}}, "warnings": ["Only those faces of La₂Si₂O₇ that have small cells were tried, so it may have one of lower energy.", "Nothing tests how far the two crystals would react in time, or whether this interface could be grown. Other faces, endings or oxygen contents can give very different values."], "caution": "Some of these results are doubtful; see the notes after them.", "substrate": {"formula": "Ag2ZnSnS4", "space_group": "I-42m", "lattice_lengths_A": [5.451, 5.451, 12.152], "face": "(001)", "cells_in_the_ending": 1, "outer_planes_before_relaxing": "Ag, S₂ at 1.6 Å (the cut goes through a plane of Ag₂, and leaves it partly filled, with Ag)", "on_the_relaxed_bare_face": "each element's outermost atom lies at a depth of 0.0 Å for Ag, 0.4 Å for S, 1.8 Å for Zn and 1.9 Å for Sn", "hse06_gap_eV": 1.32, "r2scan_rvv10_gap_without_spin_orbit_coupling_eV": 0.64, "spin_orbit_coupling_included": true, "bare_ionisation_energy_eV": 5.62, "bare_electron_affinity_eV": 4.3}, "film": {"formula": "La2Si2O7", "space_group": "P2_1/c", "lattice_lengths_A": [5.424, 8.746, 14.177], "face": "(011)", "cells_in_the_ending": 1, "outer_planes_before_relaxing": "La, La at 0.4 Å, O₂ at 0.9 Å, O₃ at 1.4 Å (the cut goes through a plane of La₂O, and leaves it partly filled, with La)", "on_the_relaxed_bare_face": "each element's outermost atom lies at a depth of 0.0 Å for La, 0.1 Å for O and 1.2 Å for Si", "note": "The lattice lengths are the unstrained crystal's, and the bare levels the strained film's.", "hse06_gap_eV": 6.95, "r2scan_rvv10_gap_without_spin_orbit_coupling_eV": 5.57, "spin_orbit_coupling_included": true, "bare_ionisation_energy_eV": 5.55, "bare_electron_affinity_eV": -1.4}, "fit": "1 cell of La₂Si₂O₇(011) on 3 of Ag₂ZnSnS₄(001), with [100] along [100], in 89.1 Å² and 228 atoms; the film is strained by +3.6% and +0.5% in the plane and −1.7% along its normal", "values": {"valence_offset_eV": -1.96, "conduction_offset_eV": 3.66, "work_of_separation_J_per_m2": 0.96, "shortest_distance_across_A": 2.31, "interface_dipole_eV": -2.03, "alignment": "straddling (type I), with the lower conduction edge in Ag₂ZnSnS₄ and the higher valence edge in Ag₂ZnSnS₄"}, "standard_errors": {}, "definitions": {"valence_offset_eV": "The film's valence edge less the substrate's.", "conduction_offset_eV": "The film's conduction edge less the substrate's.", "work_of_separation_J_per_m2": "The energy to part the interface into two relaxed slabs, with the film still strained.", "shortest_distance_across_A": "The shortest distance between an atom of the substrate and one of the film.", "interface_dipole_eV": "How far joining raises the film's levels against the substrate's, from where a common vacuum level puts them."}, "search": ["the learned potential PET-MAD, with D3's dispersion, relaxed 32 placings, and has a work of separation of 0.98 J/m² for this one", "Ag₂ZnSnS₄ ends, before relaxing and in one cell of its face, in Ag, S₂ at 1.6 Å (the cut goes through a plane of Ag₂, and leaves it partly filled, with Ag)", "La₂Si₂O₇ ends, before relaxing and in one cell of its face, in La, La at 0.4 Å, O₂ at 0.9 Å, O₃ at 1.4 Å (the cut goes through a plane of La₂O, and leaves it partly filled, with La)"], "other_endings": [], "bonding": "shortest distance across 2.31 Å (O–Ag, the film's atom first); contacts within 1.17 times their covalent radii and 0.7 Å of both atoms' shortest: O–Ag 3.4 per nm² at 2.31–2.41 Å, La–S 5.6 per nm² at 2.95–3.38 Å", "structure": {"cell_A": [[5.451, 0.0, 0.0], [0.0, 16.352, 0.0], [0.0, 0.0, 57.6]], "symbols": "Ag S S Zn Sn S S Ag Ag S S Zn Sn S S Ag Ag S S Zn Sn S S Ag Ag S S Zn Sn S S Ag Ag S S Zn Sn S S Ag Ag S S Zn Sn S S Ag Ag S S Zn Sn S S Ag Ag S S Zn Sn S S Ag Ag S S Zn Sn S S Ag Ag S S Zn Sn S S Ag Ag S S Zn Sn S S Ag Ag S S Zn Sn S S Ag La La O O O O O La O Si O O Si O Si Si O O O La O O O O La O O O Si Si O Si O O Si O La O O O O O La La La La O O O O O La O Si O O Si O Si Si O O O La O O O O La O O O Si Si O Si O O Si O La O O O O O La La La La O O O O O La O Si O O Si O Si Si O O O La O O O O La O O O Si Si O Si O O Si O La O O O O O La La", "substrate_atoms": 96, "positions_from_the_learned_potential_A": [[2.72, 0.0, 6.57], [1.13, 1.62, 6.98], [4.31, 3.84, 6.97], [2.72, 2.73, 8.36], [5.45, 0.0, 8.42], [4.03, 1.4, 9.81], [1.42, 4.07, 9.81], [0.0, 2.73, 11.45], [2.73, 0.0, 11.45], [4.12, 4.12, 13.09], [1.33, 1.33, 13.09], [0.0, 0.0, 14.49], [2.73, 2.73, 14.49], [1.33, 4.12, 15.89], [4.12, 1.33, 15.89], [2.73, 0.0, 17.53], [0.0, 2.73, 17.53], [1.4, 1.4, 19.17], [4.05, 4.05, 19.17], [2.73, 2.73, 20.57], [0.0, 0.0, 20.57], [4.05, 1.4, 21.97], [1.4, 4.05, 21.97], [0.0, 2.73, 23.61], [2.73, 0.0, 23.61], [4.13, 4.08, 25.22], [1.2, 1.22, 25.27], [5.42, 16.14, 26.76], [2.73, 2.58, 26.52], [1.53, 4.31, 27.77], [3.85, 1.06, 28.08], [0.04, 2.69, 28.63], [2.72, 5.46, 6.57], [1.13, 7.08, 6.98], [4.31, 9.29, 6.97], [2.72, 8.18, 8.36], [5.45, 5.45, 8.42], [4.03, 6.85, 9.81], [1.42, 9.52, 9.81], [0.0, 8.18, 11.45], [2.73, 5.45, 11.45], [4.12, 9.57, 13.09], [1.33, 6.78, 13.09], [0.0, 5.45, 14.49], [2.73, 8.18, 14.49], [1.33, 9.57, 15.89], [4.12, 6.78, 15.89], [2.73, 5.45, 17.53], [0.0, 8.18, 17.53], [1.4, 6.85, 19.17], [4.05, 9.5, 19.17], [2.73, 8.18, 20.57], [0.0, 5.45, 20.57], [4.05, 6.85, 21.97], [1.4, 9.5, 21.97], [0.0, 8.18, 23.61], [2.73, 5.45, 23.61], [4.15, 9.57, 25.27], [1.36, 6.84, 25.24], [5.39, 5.55, 26.54], [2.73, 8.23, 26.69], [1.43, 9.72, 28.09], [4.13, 6.79, 28.1], [0.39, 8.04, 29.59], [2.72, 10.91, 6.57], [1.13, 12.53, 6.98], [4.31, 14.74, 6.97], [2.72, 13.63, 8.36], [5.45, 10.91, 8.42], [4.03, 12.3, 9.81], [1.42, 14.97, 9.81], [0.0, 13.63, 11.45], [2.73, 10.9, 11.45], [4.12, 15.02, 13.09], [1.33, 12.23, 13.09], [0.0, 10.9, 14.49], [2.73, 13.63, 14.49], [1.33, 15.02, 15.89], [4.12, 12.23, 15.89], [2.73, 10.9, 17.53], [0.0, 13.63, 17.53], [1.4, 12.3, 19.17], [4.05, 14.96, 19.17], [2.73, 13.63, 20.57], [0.0, 10.9, 20.57], [4.05, 12.3, 21.97], [1.4, 14.96, 21.97], [0.0, 13.63, 23.61], [2.73, 10.9, 23.61], [4.06, 14.98, 25.28], [1.34, 12.24, 25.25], [5.43, 10.96, 26.64], [2.65, 13.64, 26.74], [1.33, 15.02, 28.24], [4.21, 12.34, 28.02], [0.18, 14.01, 30.27], [0.39, 13.33, 51.03], [0.54, 6.93, 50.71], [4.29, 14.99, 50.84], [1.63, 15.24, 50.46], [2.87, 6.72, 50.6], [0.22, 4.85, 50.31], [2.15, 12.12, 50.45], [0.16, 0.86, 49.9], [4.55, 8.56, 49.69], [3.09, 15.17, 49.74], [4.68, 11.97, 49.61], [1.77, 8.77, 49.6], [3.11, 7.86, 49.48], [1.55, 2.75, 49.24], [3.14, 12.29, 49.17], [0.32, 3.8, 49.08], [3.48, 0.19, 48.98], [4.5, 2.79, 48.95], [3.09, 13.88, 48.73], [0.39, 10.16, 48.3], [3.1, 7.25, 47.94], [2.63, 11.36, 47.95], [0.83, 0.49, 47.85], [0.45, 4.74, 47.74], [2.97, 1.9, 47.34], [0.2, 14.55, 46.76], [4.39, 9.21, 46.6], [5.34, 11.84, 46.6], [3.16, 8.13, 46.58], [0.41, 16.14, 46.47], [1.79, 8.98, 46.31], [0.39, 4.34, 46.17], [1.62, 3.3, 45.82], [4.51, 0.44, 45.83], [0.18, 13.23, 45.83], [4.47, 3.56, 45.75], [3.08, 11.22, 45.63], [1.65, 0.11, 45.47], [3.51, 7.19, 45.32], [0.67, 5.63, 45.22], [1.55, 13.09, 44.95], [4.4, 13.3, 44.72], [0.28, 8.05, 44.54], [2.99, 5.07, 44.41], [0.33, 1.89, 44.07], [3.05, 15.27, 43.95], [4.37, 10.01, 43.77], [1.77, 10.23, 43.53], [2.65, 1.33, 43.26], [5.27, 16.12, 43.18], [1.68, 6.85, 43.02], [0.25, 12.1, 42.86], [4.31, 3.4, 42.73], [3.15, 10.08, 42.65], [4.27, 6.52, 42.66], [1.7, 3.67, 42.67], [2.93, 2.62, 42.32], [1.56, 14.34, 42.2], [2.91, 7.15, 42.0], [0.19, 15.19, 41.92], [3.49, 11.41, 41.8], [4.4, 14.14, 41.8], [3.11, 8.75, 41.73], [0.31, 5.17, 41.23], [2.93, 2.2, 40.76], [2.48, 6.36, 40.67], [0.83, 11.92, 40.67], [0.36, 16.09, 40.58], [2.99, 13.12, 40.1], [0.19, 9.54, 39.61], [4.35, 4.14, 39.54], [5.26, 6.87, 39.52], [3.1, 3.11, 39.42], [0.39, 11.14, 39.33], [1.73, 3.95, 39.13], [0.36, 15.67, 39.01], [1.59, 14.63, 38.67], [4.49, 11.77, 38.67], [0.15, 8.21, 38.68], [4.44, 14.89, 38.6], [3.05, 6.2, 38.48], [1.62, 11.44, 38.32], [3.48, 2.17, 38.16], [0.64, 0.61, 38.07], [1.52, 8.06, 37.8], [4.38, 8.28, 37.57], [0.25, 3.02, 37.39], [2.97, 0.05, 37.26], [0.3, 13.22, 36.92], [3.02, 10.24, 36.8], [4.34, 4.99, 36.61], [1.74, 5.21, 36.38], [2.63, 12.66, 36.11], [5.24, 11.1, 36.02], [1.65, 1.83, 35.86], [0.22, 7.07, 35.71], [4.28, 14.73, 35.58], [3.11, 5.06, 35.51], [4.22, 1.45, 35.51], [1.68, 15.01, 35.58], [2.9, 13.96, 35.17], [1.52, 9.31, 35.05], [2.89, 2.13, 34.85], [0.14, 10.16, 34.77], [3.4, 6.45, 34.74], [4.36, 9.1, 34.73], [3.11, 3.73, 34.59], [0.33, 0.06, 34.02], [2.8, 13.62, 33.6], [2.46, 1.38, 33.5], [0.68, 7.04, 33.44], [0.24, 11.04, 33.41], [2.91, 8.18, 33.03], [0.32, 4.53, 32.71], [4.29, 15.5, 32.35], [5.22, 1.83, 32.54], [3.01, 14.48, 32.21], [0.17, 6.1, 32.24], [1.76, 15.49, 31.95], [0.23, 10.5, 31.86], [1.52, 9.53, 31.67], [4.09, 6.41, 31.79], [0.23, 3.17, 31.78], [4.26, 9.76, 31.58], [3.17, 1.12, 31.37], [1.16, 6.36, 30.97], [3.25, 13.41, 31.04], [0.49, 11.71, 30.83], [1.65, 3.03, 31.0], [4.47, 3.38, 30.7], [2.83, 11.3, 30.4], [2.89, 5.02, 30.29]], "relaxed_positions_A": [[2.72, 0.0, 6.57], [1.13, 1.62, 6.98], [4.31, 3.84, 6.97], [2.72, 2.73, 8.36], [5.45, 0.0, 8.42], [4.03, 1.4, 9.81], [1.42, 4.07, 9.81], [0.0, 2.73, 11.45], [2.73, 0.0, 11.45], [4.12, 4.12, 13.09], [1.33, 1.33, 13.09], [0.0, 0.0, 14.49], [2.73, 2.73, 14.49], [1.33, 4.12, 15.89], [4.12, 1.33, 15.89], [2.73, 0.0, 17.53], [0.0, 2.73, 17.53], [1.4, 1.4, 19.17], [4.05, 4.05, 19.17], [2.73, 2.73, 20.57], [0.0, 0.0, 20.57], [4.05, 1.4, 21.97], [1.4, 4.05, 21.97], [0.0, 2.73, 23.61], [2.73, 0.0, 23.61], [4.14, 4.1, 25.21], [1.22, 1.23, 25.27], [5.44, 16.15, 26.76], [2.75, 2.59, 26.52], [1.54, 4.3, 27.75], [3.86, 1.07, 28.08], [0.08, 2.67, 28.68], [2.72, 5.46, 6.57], [1.13, 7.08, 6.98], [4.31, 9.29, 6.97], [2.72, 8.18, 8.36], [5.45, 5.45, 8.42], [4.03, 6.85, 9.81], [1.42, 9.52, 9.81], [0.0, 8.18, 11.45], [2.73, 5.45, 11.45], [4.12, 9.57, 13.09], [1.33, 6.78, 13.09], [0.0, 5.45, 14.49], [2.73, 8.18, 14.49], [1.33, 9.57, 15.89], [4.12, 6.78, 15.89], [2.73, 5.45, 17.53], [0.0, 8.18, 17.53], [1.4, 6.85, 19.17], [4.05, 9.5, 19.17], [2.73, 8.18, 20.57], [0.0, 5.45, 20.57], [4.05, 6.85, 21.97], [1.4, 9.5, 21.97], [0.0, 8.18, 23.61], [2.73, 5.45, 23.61], [4.15, 9.58, 25.26], [1.37, 6.85, 25.24], [5.38, 5.57, 26.56], [2.73, 8.24, 26.68], [1.4, 9.7, 28.07], [4.14, 6.83, 28.1], [0.38, 8.09, 29.68], [2.72, 10.91, 6.57], [1.13, 12.53, 6.98], [4.31, 14.74, 6.97], [2.72, 13.63, 8.36], [5.45, 10.91, 8.42], [4.03, 12.3, 9.81], [1.42, 14.97, 9.81], [0.0, 13.63, 11.45], [2.73, 10.9, 11.45], [4.12, 15.02, 13.09], [1.33, 12.23, 13.09], [0.0, 10.9, 14.49], [2.73, 13.63, 14.49], [1.33, 15.02, 15.89], [4.12, 12.23, 15.89], [2.73, 10.9, 17.53], [0.0, 13.63, 17.53], [1.4, 12.3, 19.17], [4.05, 14.96, 19.17], [2.73, 13.63, 20.57], [0.0, 10.9, 20.57], [4.05, 12.3, 21.97], [1.4, 14.96, 21.97], [0.0, 13.63, 23.61], [2.73, 10.9, 23.61], [4.07, 15.0, 25.27], [1.35, 12.25, 25.24], [5.43, 10.97, 26.63], [2.66, 13.66, 26.73], [1.32, 15.0, 28.25], [4.21, 12.35, 28.01], [0.24, 14.09, 30.44], [0.39, 13.34, 51.05], [0.53, 6.93, 50.72], [4.29, 15.0, 50.85], [1.63, 15.24, 50.47], [2.86, 6.72, 50.61], [0.21, 4.85, 50.32], [2.14, 12.13, 50.46], [0.16, 0.86, 49.91], [4.55, 8.57, 49.71], [3.09, 15.18, 49.75], [4.68, 11.98, 49.62], [1.76, 8.78, 49.61], [3.1, 7.87, 49.49], [1.55, 2.76, 49.25], [3.13, 12.29, 49.18], [0.32, 3.81, 49.09], [3.48, 0.19, 48.99], [4.49, 2.8, 48.96], [3.08, 13.88, 48.74], [0.39, 10.17, 48.31], [3.1, 7.25, 47.95], [2.62, 11.37, 47.96], [0.83, 0.5, 47.86], [0.45, 4.74, 47.75], [2.97, 1.9, 47.35], [0.2, 14.55, 46.77], [4.38, 9.21, 46.61], [5.34, 11.85, 46.61], [3.16, 8.14, 46.59], [0.4, 16.14, 46.48], [1.78, 8.99, 46.32], [0.39, 4.35, 46.18], [1.62, 3.31, 45.83], [4.51, 0.45, 45.84], [0.18, 13.24, 45.85], [4.46, 3.57, 45.76], [3.07, 11.23, 45.64], [1.65, 0.12, 45.48], [3.51, 7.19, 45.33], [0.66, 5.64, 45.24], [1.55, 13.09, 44.96], [4.4, 13.31, 44.73], [0.27, 8.05, 44.55], [2.99, 5.08, 44.43], [0.33, 1.89, 44.08], [3.05, 15.27, 43.96], [4.37, 10.02, 43.78], [1.77, 10.24, 43.54], [2.65, 1.34, 43.27], [5.26, 16.13, 43.19], [1.67, 6.85, 43.03], [0.24, 12.1, 42.87], [4.3, 3.4, 42.75], [3.14, 10.09, 42.66], [4.26, 6.53, 42.67], [1.7, 3.67, 42.68], [2.93, 2.62, 42.34], [1.56, 14.35, 42.21], [2.91, 7.16, 42.02], [0.19, 15.19, 41.93], [3.49, 11.42, 41.81], [4.4, 14.15, 41.81], [3.11, 8.75, 41.74], [0.3, 5.18, 41.24], [2.92, 2.21, 40.77], [2.48, 6.37, 40.68], [0.82, 11.93, 40.68], [0.36, 16.09, 40.59], [2.99, 13.12, 40.12], [0.18, 9.55, 39.62], [4.35, 4.15, 39.55], [5.26, 6.88, 39.54], [3.1, 3.11, 39.43], [0.39, 11.14, 39.34], [1.73, 3.96, 39.14], [0.36, 15.68, 39.02], [1.59, 14.64, 38.68], [4.48, 11.78, 38.69], [0.15, 8.22, 38.69], [4.44, 14.9, 38.61], [3.04, 6.2, 38.49], [1.62, 11.45, 38.33], [3.48, 2.17, 38.17], [0.63, 0.61, 38.08], [1.52, 8.07, 37.81], [4.37, 8.29, 37.58], [0.24, 3.03, 37.4], [2.96, 0.06, 37.27], [0.3, 13.22, 36.93], [3.02, 10.25, 36.81], [4.34, 5.0, 36.63], [1.74, 5.22, 36.39], [2.62, 12.67, 36.12], [5.23, 11.11, 36.03], [1.64, 1.83, 35.87], [0.21, 7.08, 35.72], [4.28, 14.73, 35.59], [3.11, 5.07, 35.52], [4.21, 1.46, 35.5], [1.68, 15.02, 35.57], [2.89, 13.97, 35.18], [1.52, 9.32, 35.04], [2.88, 2.14, 34.86], [0.14, 10.17, 34.77], [3.41, 6.46, 34.75], [4.36, 9.1, 34.74], [3.1, 3.74, 34.59], [0.3, 0.07, 34.07], [2.82, 13.6, 33.61], [2.43, 1.39, 33.5], [0.68, 7.03, 33.43], [0.23, 11.05, 33.41], [2.91, 8.18, 33.06], [0.29, 4.5, 32.71], [4.29, 15.49, 32.35], [5.2, 1.81, 32.52], [3.02, 14.46, 32.22], [0.15, 6.08, 32.24], [1.75, 15.46, 31.95], [0.24, 10.5, 31.86], [1.52, 9.52, 31.66], [4.06, 6.4, 31.8], [0.2, 3.16, 31.78], [4.27, 9.76, 31.56], [3.14, 1.11, 31.38], [1.11, 6.31, 30.95], [3.27, 13.4, 31.04], [0.51, 11.72, 30.83], [1.61, 3.01, 30.97], [4.43, 3.38, 30.69], [2.83, 11.3, 30.39], [2.87, 5.02, 30.29]], "largest_force_eV_per_A": 0.057}, "notes_on_the_results": {"known_limit": "Our DFT code often warns that a k-mesh, which is shifted off Γ, lacks the crystal's symmetry. For 107 bulk crystals with that warning, the HSE06 gaps were within 0.1 eV of VASP's. Its effect on the slabs is untested. ", "warnings": ["Ag₂ZnSnS₄'s bare levels, and so the dipole, are those of its partly filled plane, and may be far from a real surface's. So may the line-up, where the crystals hardly bond.", "La₂Si₂O₇'s bare levels, and so the dipole, are those of its partly filled plane, and may be far from a real surface's. So may the line-up, where the crystals hardly bond.", "The crystals have begun to react or mix, and the values include that. These atoms have lost at least half of their shortest bonds to their own crystal, and are bonded to the other: 1 Ag of Ag₂ZnSnS₄ (from S to O)."]}, "run_times": ["structure search with the learned potential PET-MAD and D3 (228 atoms): 805 s on 16 vCPUs (AMD EPYC).", "r²SCAN+rVV10 potentials and edges of a bulk crystal in our DFT code, 2 runs (8 to 44 atoms): 5 to 11 s each on 16 vCPUs (AMD EPYC).", "HSE06 band edges of a bulk crystal in our DFT code (8 atoms): 12 s on 16 vCPUs (AMD EPYC).", "HSE06 band edges of a bulk crystal in our DFT code (44 atoms): 19 s on 60 vCPUs (AMD EPYC).", "r²SCAN+rVV10 relaxation of a slab in our DFT code, 3 runs (96 to 228 atoms): 67 to 1,807 s each on 16 vCPUs (AMD EPYC).", "r²SCAN+rVV10 single point of a slab in our DFT code, 3 runs (96 to 228 atoms): 81 to 488 s each on 16 vCPUs (AMD EPYC)."]}